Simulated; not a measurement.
{"property": "energy of slip along a plane", "host": "VSi2", "host_structure": "C40", "slip": "slip by 1/3[1 1 -2 0] on (0 0 0 1)", "series": ["The slip by 1/3[1 1 -2 0] on (0 0 0 1) in C40 crystals", "Slip in C40 VSi2"], "definition": "It's the generalised stacking-fault energy: the excess over the perfect crystal, for each unit of area, as the crystal above a plane slips on that below. Its highest value is the unstable fault energy, and isn't a dislocation's Peierls barrier. On the straight path the atoms and the cell relax only along the normal. Its second half mirrors its first. On the free path they also relax sideways, at right angles to the vector. No atom relaxes along the vector, and the plane keeps its smallest cell, so a lower route may exist. This slip was chosen for its wide gap and short vector, and needn't be one that the crystal uses. Where the plane has unlike gaps between its layers of atoms, the curve is for one of them, which the structure shows.", "method": "r²SCAN, with plane waves and PAW, in a leaning periodic cell of 27 atoms with no vacuum, and one slip plane in its 19 Å. The learned potential PET-MAD mapped 187 shifts, up to 1.6 Å to either side of the straight path. Its lowest route gave the free path's starts. The plane waves faded out smoothly about a cutoff of 390 eV, with Gaussian smearing of 0.2 eV, and energies are taken to zero width. It was relaxed on 7×7×2 k-points, and its energy is on 12×12×3. The DFT code's search for lower electronic states ran on each final structure, and included magnetic ones. PBEsol, RPBE and LDA repeated the highest points as single points on r²SCAN's structures, at 360, 360 and 360 eV. The structures were scaled by 0.999 for PBEsol, 1.013 for RPBE and 0.992 for LDA, which brings the pure host to that functional's own volume. There is no spin–orbit coupling, and no vibration or temperature. Neighbours are listed out to 3.01 Å, or to 1.22 times the nearest one's distance if that is more.", "known_errors": "The energy of slip hasn't been checked against measurements. Cells half as long again moved six curves' tops by 0.3% on average. A search on a wider grid, with about four times the points, found no lower unbroken path for any of 20 curves drawn at random.", "doubts": ["Some of these results are doubtful; see the notes after them."], "geometry_r2SCAN": {"vector_in_the_printed_cells_ang": [-4.529, 0.0, 0.0], "its_length_ang": 4.529, "gap_between_the_atomic_planes_ang": 2.109}, "straight_path": {"highest_energy_mJ_per_m2": {"r2SCAN": 2271, "PBEsol": 2197, "RPBE": 2009, "LDA": 2251}, "agreement": "The methods agree on the sign. They span 262, or 12% of their mean size.", "its_share_of_the_vector": 0.25, "steepest_slope_r2SCAN_GPa": 29.28, "curve_r2SCAN": {"share_of_the_vector": [0.062, 0.125, 0.188, 0.25, 0.312, 0.375, 0.438, 0.5], "energy_mJ_per_m2": [336, 1098, 1866, 2271, 2027, 1375, 704, 414], "restoring_stress_GPa": [21.88, 29.27, 22.82, 3.48, -17.14, -25.68, -19.02, 0.0], "expansion_along_the_normal_ang": [0.04, 0.12, 0.22, 0.28, 0.26, 0.18, 0.11, 0.07], "largest_moment_muB": [0.0, 0.0, 0.0, 0.0, 0.59, 0.0, 0.0, 0.0], "shortest_distance_across_the_plane_ang": ["Si–Si 2.39", "Si–Si 2.38", "Si–Si 2.42", "Si–Si 2.46", "Si–Si 2.45", "Si–Si 2.42", "Si–V 2.42", "Si–V 2.49"]}, "at_the_highest_point_r2SCAN": {"on_the_coarser_mesh_mJ_per_m2": 2276, "nearest_inequivalent_atoms": [{"element": "Si", "height_ang": -1.2, "neighbours_ang": "1 Si at 2.430, 1 V at 2.458, 1 V at 2.475, 1 Si at 2.554, 2 V at 2.601, 2 Si at 2.646, 1 V at 2.647", "bader_charge_e": -0.53}, {"element": "Si", "height_ang": -1.17, "neighbours_ang": "2 Si at 2.462, 1 V at 2.480, 1 Si at 2.554, 2 V at 2.600, 2 Si at 2.646, 1 V at 2.646", "bader_charge_e": -0.36}, {"element": "V", "height_ang": -1.11, "neighbours_ang": "1 Si at 2.464, 1 Si at 2.524, 1 Si at 2.533, 4 Si at 2.601, 2 Si at 2.646", "bader_charge_e": 0.85}, {"element": "V", "height_ang": 1.2, "neighbours_ang": "1 Si at 2.475, 2 Si at 2.516, 4 Si at 2.600, 2 Si at 2.646", "bader_charge_e": 0.87}, {"element": "Si", "height_ang": 1.21, "neighbours_ang": "1 Si at 2.464, 1 Si at 2.481, 1 V at 2.509, 1 Si at 2.554, 2 V at 2.600, 1 V at 2.645, 2 Si at 2.646", "bader_charge_e": -0.38}, {"element": "Si", "height_ang": 1.25, "neighbours_ang": "1 Si at 2.443, 1 V at 2.464, 1 V at 2.472, 1 Si at 2.554, 2 V at 2.600, 2 Si at 2.646, 1 V at 2.646", "bader_charge_e": -0.53}], "cell_ang": [[4.529, 0.0, 0.0], [2.265, 3.922, 0.0], [-1.132, 0.0, 19.267]], "atoms_ang": ["V 2.265 0.000 0.923", "Si 4.529 1.277 0.927", "Si 2.265 2.645 0.929", "V 1.132 1.961 3.041", "Si 3.370 3.284 3.045", "Si 3.423 0.638 3.035", "V 3.397 1.961 5.195", "Si 5.688 3.284 5.138", "Si 1.106 0.638 5.113", "V 1.132 0.000 7.504", "Si 3.397 1.277 7.562", "Si 1.132 2.645 7.518", "V 4.529 1.961 9.650", "Si 2.238 3.284 9.646", "Si 2.291 0.638 9.644", "V 2.265 1.961 11.755", "Si 4.556 3.284 11.758", "Si -0.026 0.638 11.755", "V 1.132 0.000 13.865", "Si 3.397 1.277 13.865", "Si 1.132 2.645 13.865", "V 4.529 1.961 15.974", "Si 2.238 3.284 15.975", "Si 2.291 0.638 15.975", "V 2.265 1.961 18.083", "Si 4.556 3.284 18.085", "Si -0.026 0.638 18.085"]}}, "free_path": "It leapt 2.2 Å sideways between two points, past a ridge that wasn't calculated, so it gives no barrier.", "perfect_crystal_r2SCAN": {"space_group": "P6_222 (180)", "unstrained_cell_to_which_the_indices_refer": {"a_ang": 4.529, "b_ang": 4.529, "c_ang": 6.328, "alpha": 90.0, "beta": 90.0, "gamma": 120.0}, "bulk_modulus_at_fixed_shape_and_sites_GPa": 189, "atoms": [{"element": "V", "neighbours_ang": "4 Si at 2.490, 4 Si at 2.600, 2 Si at 2.645", "bader_charge_e": 0.87}, {"element": "Si", "neighbours_ang": "2 Si at 2.466, 2 V at 2.490, 1 Si at 2.554, 2 V at 2.600, 1 V at 2.645, 2 Si at 2.646", "bader_charge_e": -0.44}]}, "notes_on_the_results": {"doubts": ["For 2 of the structures r²SCAN's search found a state with moments on most atoms of an element, of up to 0.8 μB, and up to 0.8 meV an atom lower. The host isn't a magnet, so that was taken as the functional's error, and the state without spin is given. Other structures kept more local moments, so their energies may be too low against these.", "r²SCAN gave atoms moments of up to 0.59 μB, though the host isn't a magnet. It tends to overstate metals' magnetism."]}, "run_times": ["r²SCAN relaxation of the perfect crystal, in the DFT code (9 atoms): 62 s on 8 vCPUs (AMD EPYC).", "a search of paths of slip on the learned potential PET-MAD (18 atoms): 37 s on 16 vCPUs (Intel Xeon).", "r²SCAN single points of the perfect crystal, in the DFT code (27 atoms): 134 s on 8 vCPUs (AMD EPYC).", "r²SCAN relaxations and single points along a slip, in the DFT code, 25 runs (27 atoms): 172 to 579 s each on 16 vCPUs (AMD EPYC).", "PBEsol search for the perfect crystal's volume, in the DFT code (9 atoms): 14 s on 8 vCPUs (AMD EPYC).", "PBEsol single points on r²SCAN's structures, in the DFT code (27 atoms): 165 s on 16 vCPUs (AMD EPYC).", "RPBE search for the perfect crystal's volume, in the DFT code (9 atoms): 20 s on 8 vCPUs (AMD EPYC).", "RPBE single points on r²SCAN's structures, in the DFT code (27 atoms): 242 s on 16 vCPUs (AMD EPYC).", "LDA search for the perfect crystal's volume, in the DFT code (9 atoms): 18 s on 8 vCPUs (AMD EPYC).", "LDA single points on r²SCAN's structures, in the DFT code (27 atoms): 172 s on 16 vCPUs (AMD EPYC)."]}